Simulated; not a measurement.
{"material": "Pnma GdScO₃(001) on P4/nmm CaHBr(001)", "family": "junctions of semiconductors and insulators", "design": {"substrate": "CaHBr", "film": "GdScO3", "fit": 1}, "method": "One abrupt interface between two stoichiometric slabs in vacuum, at 0 K, with the film strained to the substrate. Indices are on the axes of each space group's standard setting. Each crystal was relaxed beforehand in r²SCAN+rVV10 in VASP. The learned potential PET-MAD ranked its faces and endings, and with D3 chose the arrangement, and but for magnetic metals and some other magnets set the film's thinning and inner displacements and each slab's far face, which DFT holds as they are. r²SCAN+rVV10 in our DFT code (PAW, 480 eV, dipole correction) relaxed up to 6 Å on each side of the interface, and the same atoms of each slab alone, for up to three pairs of endings. The values are those of the pair with the highest work of separation less the cost of its two cuts, which is the potential's less what the bare slabs gain in DFT. Band edges are those of the unstrained bulk crystals in HSE06, plus any spin–orbit shift from r²SCAN in VASP, lined up by the atoms' potentials in each slab's middle, and followed to the interface along any field there.", "check_against_measurements": {"summary": "The valence offsets were compared with published measurements on 103 pairs, whatever face was measured, and the conduction offsets on 40, many of them derived from measured gaps. They were 0.91 and 0.93 eV off (root mean square). Half of the valence offsets were within 0.38 eV, but 19 missed by over 1 eV, and the worst by 3.9 eV. Sorted afterwards, those with a face that is said to be made neutral by a partly filled plane, or with a warning of a field, did no better than predicting no change, and those with a gap of over 6 eV were about 1.2 eV off. The work and the dipole are unchecked. About a fifth of the library was added after this comparison: most of its magnets, ordered alloys and semimetals, every crystal of over 24 atoms, and those with Pr, Nd or a noble gas.", "properties": {"valence offset": {"bar": "missed, with a mean error in a change of 0.92 eV, against a bar of 0.35 and 1.76 for predicting no change", "least_change_taken_as_resolved": "0.95 eV"}, "conduction offset": {"bar": "missed, with a mean error in a change of 0.70 eV, against a bar of 0.35 and 1.42 for predicting no change", "least_change_taken_as_resolved": "0.95 eV"}}}, "known_limit": "Where our DFT code holds a lanthanide's 4f shell in the core, it uses pslibrary's PAW files with an added f projector. That projector was set by agreement with VASP, so a repeat in VASP isn't wholly independent.", "warnings": ["The 4f electrons of Gd are held in the core, as for a trivalent atom, by pslibrary's PAW files with an added f projector that was set by agreement with VASP.", "Nothing tests how far the two crystals would react in time, or whether this interface could be grown. Other faces, endings or oxygen contents can give very different values."], "substrate": {"formula": "CaHBr", "space_group": "P4/nmm", "lattice_lengths_A": [3.84, 3.84, 7.88], "face": "(001)", "cells_in_the_ending": 1, "outer_planes_before_relaxing": "Br, Ca at 1.3 Å, H₂ at 2.6 Å", "on_the_relaxed_bare_face": "each element's outermost atom lies at a depth of 0.0 Å for Br, 1.4 Å for Ca and 2.6 Å for H", "hse06_gap_eV": 5.15, "r2scan_rvv10_gap_without_spin_orbit_coupling_eV": 4.43, "spin_orbit_coupling_included": true, "bare_ionisation_energy_eV": 7.41, "bare_electron_affinity_eV": 2.26}, "film": {"formula": "GdScO3", "space_group": "Pnma", "lattice_lengths_A": [5.74, 7.91, 5.451], "face": "(001)", "cells_in_the_ending": 1, "outer_planes_before_relaxing": "O₂, O at 0.4 Å, Gd₂Sc₂ at 1.0 Å, O at 1.7 Å", "on_the_relaxed_bare_face": "each element's outermost atom lies at a depth of 0.0 Å for O, 0.4 Å for Gd and 0.8 Å for Sc", "note": "The lattice lengths are the unstrained crystal's, and the bare levels the strained film's.", "hse06_gap_eV": 6.28, "r2scan_rvv10_gap_without_spin_orbit_coupling_eV": 5.03, "spin_orbit_coupling_included": true, "bare_ionisation_energy_eV": 6.5, "bare_electron_affinity_eV": 0.22}, "fit": "2 cells of GdScO₃(001) on 6 of CaHBr(001), with [010] along [100], in 88.5 Å² and 248 atoms; the film is strained by +0.4% and −2.9% in the plane and +1.0% along its normal", "values": {"valence_offset_eV": 0.62, "conduction_offset_eV": 1.75, "work_of_separation_J_per_m2": 0.21, "shortest_distance_across_A": 2.42, "interface_dipole_eV": -0.29, "alignment": "staggered (type II), with the lower conduction edge in CaHBr and the higher valence edge in GdScO₃"}, "standard_errors": {}, "definitions": {"valence_offset_eV": "The film's valence edge less the substrate's.", "conduction_offset_eV": "The film's conduction edge less the substrate's.", "work_of_separation_J_per_m2": "The energy to part the interface into two relaxed slabs, with the film still strained.", "shortest_distance_across_A": "The shortest distance between an atom of the substrate and one of the film.", "interface_dipole_eV": "How far joining raises the film's levels against the substrate's, from where a common vacuum level puts them."}, "search": ["the learned potential PET-MAD, with D3's dispersion, relaxed 32 placings, and has a work of separation of 0.26 J/m² for this one", "CaHBr ends, before relaxing and in one cell of its face, in Br, Ca at 1.3 Å, H₂ at 2.6 Å", "GdScO₃ ends, before relaxing and in one cell of its face, in O₂, O at 0.4 Å, Gd₂Sc₂ at 1.0 Å, O at 1.7 Å", "the potential has no spin, and was given Y in place of Gd"], "other_endings": [], "bonding": "shortest distance across 2.42 Å (O–Ca, the film's atom first); contacts within 1.17 times their covalent radii and 0.7 Å of both atoms' shortest: O–Ca 2.3 per nm² at 2.42 Å, Gd–Br 6.8 per nm² at 2.91–3.59 Å", "structure": {"cell_A": [[7.681, 0.0, 0.0], [0.0, 11.521, 0.0], [0.0, 0.0, 56.0]], "symbols": "Br Ca H H Ca Br Br Ca H H Ca Br Br Ca H H Ca Br Br Ca H H Ca Br Br Ca H H Ca Br Br Ca H H Ca Br Br Ca H H Ca Br Br Ca H H Ca Br Br Ca H H Ca Br Br Ca H H Ca Br Br Ca H H Ca Br Br Ca H H Ca Br Br Ca H H Ca Br Br Ca H H Ca Br Br Ca H H Ca Br Br Ca H H Ca Br Br Ca H H Ca Br Br Ca H H Ca Br O O O Gd Sc Sc Gd O O O O O O Gd Sc Sc Gd O O O O O O Gd Sc Sc Gd O O O O O O Gd Sc Sc Gd O O O O O O Gd Sc Sc Gd O O O O O O Gd Sc Sc Gd O O O O O O Gd Sc Sc Gd O O O O O O Gd Sc Sc Gd O O O O O O Gd Sc Sc Gd O O O O O O Gd Sc Sc Gd O O O O O O Gd Sc Sc Gd O O O O O O Gd Sc Sc Gd O O O O O O Gd Sc Sc Gd O O O O O O Gd Sc Sc Gd O O O", "substrate_atoms": 108, "positions_from_the_learned_potential_A": [[1.92, 0.0, 7.49], [7.68, 1.92, 8.84], [7.68, 0.0, 10.13], [1.91, 1.92, 10.13], [1.91, 0.0, 11.42], [0.0, 1.92, 12.72], [1.92, 0.0, 15.39], [0.0, 1.92, 16.71], [0.0, 0.0, 18.0], [1.92, 1.92, 18.0], [1.92, 0.0, 19.29], [0.0, 1.92, 20.6], [1.92, 0.0, 23.27], [7.68, 2.03, 24.67], [0.0, 0.01, 25.72], [1.93, 1.97, 25.93], [1.93, 11.45, 26.85], [0.0, 1.67, 28.39], [1.92, 3.84, 7.49], [7.68, 5.76, 8.84], [7.68, 3.84, 10.13], [1.91, 5.76, 10.13], [1.91, 3.84, 11.42], [0.0, 5.76, 12.72], [1.92, 3.84, 15.39], [0.0, 5.76, 16.71], [0.0, 3.84, 18.0], [1.92, 5.76, 18.0], [1.92, 3.84, 19.29], [0.0, 5.76, 20.6], [1.92, 3.84, 23.27], [0.0, 5.67, 24.7], [7.68, 3.87, 26.2], [1.94, 5.72, 26.0], [1.99, 3.85, 27.79], [7.68, 6.15, 28.55], [1.92, 7.69, 7.49], [7.68, 9.6, 8.84], [7.68, 7.68, 10.13], [1.91, 9.6, 10.13], [1.91, 7.68, 11.42], [0.0, 9.6, 12.72], [1.92, 7.68, 15.39], [0.0, 9.6, 16.71], [0.0, 7.68, 18.0], [1.92, 9.6, 18.0], [1.92, 7.68, 19.29], [0.0, 9.6, 20.6], [1.92, 7.68, 23.27], [7.68, 9.59, 24.39], [7.68, 7.67, 25.74], [1.9, 9.59, 25.65], [1.92, 7.76, 26.91], [7.68, 9.61, 28.11], [5.76, 0.0, 7.49], [3.84, 1.92, 8.84], [3.84, 0.0, 10.13], [5.75, 1.92, 10.13], [5.75, 0.0, 11.42], [3.84, 1.92, 12.72], [5.76, 0.0, 15.39], [3.84, 1.92, 16.71], [3.84, 0.0, 18.0], [5.76, 1.92, 18.0], [5.76, 0.0, 19.29], [3.84, 1.92, 20.6], [5.76, 0.0, 23.27], [3.84, 2.01, 24.65], [3.84, 0.02, 25.68], [5.75, 1.98, 25.93], [5.76, 11.45, 26.84], [3.84, 1.53, 28.38], [5.76, 3.84, 7.49], [3.84, 5.76, 8.84], [3.84, 3.84, 10.13], [5.75, 5.76, 10.13], [5.75, 3.84, 11.42], [3.84, 5.76, 12.72], [5.76, 3.84, 15.39], [3.84, 5.76, 16.71], [3.84, 3.84, 18.0], [5.76, 5.76, 18.0], [5.76, 3.84, 19.29], [3.84, 5.76, 20.6], [5.76, 3.84, 23.27], [3.84, 5.68, 24.67], [3.84, 3.87, 26.23], [5.74, 5.71, 26.0], [5.7, 3.85, 27.76], [3.84, 6.18, 28.64], [5.76, 7.69, 7.49], [3.84, 9.6, 8.84], [3.84, 7.68, 10.13], [5.75, 9.6, 10.13], [5.75, 7.68, 11.42], [3.84, 9.6, 12.72], [5.76, 7.68, 15.39], [3.84, 9.6, 16.71], [3.84, 7.68, 18.0], [5.76, 9.6, 18.0], [5.76, 7.68, 19.29], [3.84, 9.6, 20.6], [5.76, 7.68, 23.27], [3.84, 9.59, 24.41], [3.84, 7.65, 25.74], [5.78, 9.59, 25.64], [5.75, 7.76, 26.91], [3.84, 9.64, 28.04], [1.75, 1.9, 48.51], [5.9, 1.9, 48.51], [3.82, 0.09, 48.29], [7.67, 2.91, 47.77], [5.71, 0.02, 47.72], [1.94, 0.02, 47.72], [3.83, 2.47, 47.81], [7.67, 5.14, 47.69], [2.41, 3.89, 46.64], [5.24, 3.89, 46.64], [2.27, 0.85, 45.92], [5.38, 0.85, 45.92], [7.67, 2.35, 45.68], [3.82, 5.19, 45.13], [5.73, 2.72, 45.01], [1.92, 2.72, 45.0], [7.66, 0.21, 44.83], [3.83, 3.02, 44.27], [1.37, 4.45, 43.94], [6.29, 4.43, 43.93], [1.41, 1.59, 43.3], [6.24, 1.53, 43.32], [3.82, 0.12, 42.96], [7.67, 3.02, 42.34], [5.75, 11.3, 42.26], [1.91, 11.3, 42.26], [3.83, 2.31, 42.18], [0.0, 5.2, 41.56], [2.41, 3.73, 41.23], [5.26, 3.79, 41.2], [2.41, 0.85, 40.54], [5.26, 0.91, 40.57], [0.0, 2.33, 40.21], [3.83, 5.19, 39.58], [5.75, 2.66, 39.51], [1.91, 2.66, 39.51], [7.67, 0.14, 39.43], [3.82, 2.99, 38.81], [1.41, 4.47, 38.47], [6.24, 4.42, 38.45], [1.41, 1.59, 37.79], [6.24, 1.53, 37.81], [3.82, 0.12, 37.45], [7.67, 3.02, 36.83], [5.75, 11.3, 36.75], [1.91, 11.3, 36.75], [3.83, 2.31, 36.67], [0.0, 5.2, 36.05], [2.41, 3.73, 35.72], [5.26, 3.79, 35.7], [2.42, 0.91, 35.07], [5.23, 0.94, 35.09], [7.67, 2.33, 34.68], [3.84, 5.18, 34.13], [5.75, 2.66, 34.01], [1.92, 2.65, 34.01], [0.0, 0.16, 33.95], [3.83, 2.96, 33.3], [1.71, 4.57, 33.23], [5.96, 4.57, 33.21], [1.46, 1.59, 32.23], [6.18, 1.61, 32.21], [3.84, 0.2, 31.67], [7.68, 2.75, 31.05], [5.76, 11.07, 31.41], [1.91, 11.07, 31.41], [3.86, 2.42, 31.23], [0.0, 4.9, 31.27], [2.17, 3.62, 30.19], [5.52, 3.63, 30.18], [1.75, 7.66, 48.51], [5.9, 7.66, 48.51], [3.82, 5.85, 48.29], [7.67, 8.67, 47.77], [5.71, 5.78, 47.72], [1.94, 5.78, 47.72], [3.83, 8.23, 47.81], [7.67, 10.9, 47.69], [2.41, 9.65, 46.64], [5.24, 9.65, 46.64], [2.27, 6.61, 45.92], [5.38, 6.61, 45.92], [7.67, 8.11, 45.68], [3.82, 10.95, 45.13], [5.73, 8.48, 45.01], [1.92, 8.48, 45.0], [7.66, 5.97, 44.83], [3.83, 8.78, 44.27], [1.37, 10.21, 43.94], [6.29, 10.19, 43.93], [1.41, 7.35, 43.3], [6.24, 7.3, 43.32], [3.82, 5.88, 42.96], [7.67, 8.78, 42.34], [5.75, 5.54, 42.26], [1.91, 5.54, 42.26], [3.83, 8.07, 42.18], [0.0, 10.97, 41.56], [2.41, 9.49, 41.23], [5.26, 9.55, 41.2], [2.41, 6.62, 40.54], [5.26, 6.67, 40.57], [0.0, 8.09, 40.21], [3.83, 10.95, 39.58], [5.75, 8.42, 39.51], [1.91, 8.42, 39.51], [7.67, 5.9, 39.43], [3.82, 8.76, 38.81], [1.41, 10.23, 38.47], [6.24, 10.18, 38.45], [1.41, 7.35, 37.79], [6.24, 7.3, 37.81], [3.82, 5.88, 37.45], [7.67, 8.78, 36.83], [5.75, 5.54, 36.75], [1.91, 5.54, 36.75], [3.83, 8.07, 36.67], [0.0, 10.97, 36.05], [2.41, 9.49, 35.72], [5.26, 9.55, 35.7], [2.44, 6.69, 35.09], [5.23, 6.71, 35.1], [7.68, 8.08, 34.7], [3.84, 10.92, 34.14], [5.77, 8.4, 34.01], [1.91, 8.39, 34.01], [7.68, 5.89, 33.87], [3.84, 8.75, 33.31], [1.62, 10.35, 33.22], [6.05, 10.36, 33.22], [1.41, 7.24, 32.27], [6.29, 7.24, 32.29], [3.84, 5.87, 31.84], [7.68, 8.6, 31.03], [5.77, 5.33, 31.4], [1.92, 5.33, 31.41], [3.83, 8.12, 31.27], [7.68, 10.92, 30.96], [2.13, 9.25, 30.57], [5.54, 9.24, 30.57]], "relaxed_positions_A": [[1.92, 0.0, 7.49], [7.68, 1.92, 8.84], [7.68, 0.0, 10.13], [1.91, 1.92, 10.13], [1.91, 0.0, 11.42], [0.0, 1.92, 12.72], [1.92, 0.0, 15.39], [0.0, 1.92, 16.71], [0.0, 0.0, 18.0], [1.92, 1.92, 18.0], [1.92, 0.0, 19.29], [0.0, 1.92, 20.6], [1.92, 0.0, 23.27], [7.68, 2.02, 24.68], [-0.0, 0.01, 25.72], [1.93, 1.98, 25.93], [1.93, 11.45, 26.84], [-0.0, 1.65, 28.42], [1.92, 3.84, 7.49], [7.68, 5.76, 8.84], [7.68, 3.84, 10.13], [1.91, 5.76, 10.13], [1.91, 3.84, 11.42], [0.0, 5.76, 12.72], [1.92, 3.84, 15.39], [0.0, 5.76, 16.71], [0.0, 3.84, 18.0], [1.92, 5.76, 18.0], [1.92, 3.84, 19.29], [0.0, 5.76, 20.6], [1.92, 3.84, 23.27], [-0.0, 5.68, 24.72], [7.68, 3.86, 26.19], [1.94, 5.72, 25.99], [1.98, 3.84, 27.78], [7.68, 6.15, 28.55], [1.92, 7.69, 7.49], [7.68, 9.6, 8.84], [7.68, 7.68, 10.13], [1.91, 9.6, 10.13], [1.91, 7.68, 11.42], [0.0, 9.6, 12.72], [1.92, 7.68, 15.39], [0.0, 9.6, 16.71], [0.0, 7.68, 18.0], [1.92, 9.6, 18.0], [1.92, 7.68, 19.29], [0.0, 9.6, 20.6], [1.92, 7.68, 23.27], [7.68, 9.59, 24.38], [7.68, 7.68, 25.73], [1.9, 9.59, 25.64], [1.92, 7.76, 26.92], [7.68, 9.63, 28.13], [5.76, 0.0, 7.49], [3.84, 1.92, 8.84], [3.84, 0.0, 10.13], [5.75, 1.92, 10.13], [5.75, 0.0, 11.42], [3.84, 1.92, 12.72], [5.76, 0.0, 15.39], [3.84, 1.92, 16.71], [3.84, 0.0, 18.0], [5.76, 1.92, 18.0], [5.76, 0.0, 19.29], [3.84, 1.92, 20.6], [5.76, 0.0, 23.27], [3.84, 2.01, 24.66], [3.84, 0.02, 25.68], [5.75, 1.98, 25.93], [5.75, 11.45, 26.84], [3.84, 1.52, 28.41], [5.76, 3.84, 7.49], [3.84, 5.76, 8.84], [3.84, 3.84, 10.13], [5.75, 5.76, 10.13], [5.75, 3.84, 11.42], [3.84, 5.76, 12.72], [5.76, 3.84, 15.39], [3.84, 5.76, 16.71], [3.84, 3.84, 18.0], [5.76, 5.76, 18.0], [5.76, 3.84, 19.29], [3.84, 5.76, 20.6], [5.76, 3.84, 23.27], [3.84, 5.68, 24.68], [3.84, 3.86, 26.23], [5.74, 5.72, 25.99], [5.7, 3.84, 27.78], [3.84, 6.15, 28.63], [5.76, 7.69, 7.49], [3.84, 9.6, 8.84], [3.84, 7.68, 10.13], [5.75, 9.6, 10.13], [5.75, 7.68, 11.42], [3.84, 9.6, 12.72], [5.76, 7.68, 15.39], [3.84, 9.6, 16.71], [3.84, 7.68, 18.0], [5.76, 9.6, 18.0], [5.76, 7.68, 19.29], [3.84, 9.6, 20.6], [5.76, 7.68, 23.27], [3.84, 9.59, 24.41], [3.84, 7.65, 25.73], [5.78, 9.59, 25.64], [5.76, 7.76, 26.92], [3.84, 9.63, 28.04], [1.75, 1.91, 48.56], [5.9, 1.91, 48.56], [3.83, 0.09, 48.34], [7.67, 2.92, 47.82], [5.71, 0.03, 47.77], [1.94, 0.03, 47.76], [3.83, 2.48, 47.85], [7.67, 5.14, 47.73], [2.41, 3.89, 46.69], [5.24, 3.89, 46.68], [2.27, 0.86, 45.96], [5.38, 0.85, 45.97], [7.67, 2.35, 45.73], [3.82, 5.19, 45.17], [5.73, 2.72, 45.05], [1.92, 2.73, 45.05], [7.66, 0.22, 44.88], [3.83, 3.02, 44.32], [1.37, 4.46, 43.99], [6.29, 4.43, 43.97], [1.41, 1.59, 43.34], [6.24, 1.54, 43.37], [3.82, 0.12, 43.01], [7.67, 3.02, 42.38], [5.75, 11.31, 42.31], [1.91, 11.31, 42.31], [3.83, 2.31, 42.23], [0.0, 5.21, 41.6], [2.41, 3.74, 41.27], [5.26, 3.79, 41.25], [2.41, 0.86, 40.58], [5.26, 0.91, 40.61], [0.0, 2.33, 40.25], [3.83, 5.19, 39.63], [5.75, 2.67, 39.55], [1.91, 2.67, 39.55], [7.67, 0.14, 39.48], [3.82, 3.0, 38.85], [1.41, 4.47, 38.52], [6.24, 4.42, 38.49], [1.41, 1.59, 37.83], [6.24, 1.54, 37.86], [3.82, 0.12, 37.5], [7.67, 3.02, 36.88], [5.75, 11.31, 36.8], [1.91, 11.31, 36.8], [3.83, 2.31, 36.72], [0.0, 5.21, 36.1], [2.41, 3.74, 35.77], [5.26, 3.79, 35.74], [2.4, 0.91, 35.12], [5.27, 0.93, 35.13], [7.67, 2.36, 34.69], [3.84, 5.16, 34.16], [5.75, 2.65, 34.05], [1.92, 2.64, 34.06], [-0.0, 0.16, 33.96], [3.84, 2.92, 33.38], [1.71, 4.53, 33.2], [5.97, 4.53, 33.19], [1.5, 1.59, 32.26], [6.17, 1.59, 32.26], [3.84, 0.19, 31.73], [7.68, 2.81, 31.09], [5.75, 11.09, 31.41], [1.92, 11.09, 31.42], [3.84, 2.44, 31.28], [-0.0, 5.01, 31.28], [2.14, 3.63, 30.19], [5.54, 3.64, 30.18], [1.75, 7.67, 48.56], [5.9, 7.67, 48.56], [3.83, 5.85, 48.34], [7.67, 8.68, 47.82], [5.71, 5.79, 47.77], [1.94, 5.79, 47.76], [3.83, 8.24, 47.85], [7.67, 10.9, 47.73], [2.41, 9.65, 46.69], [5.24, 9.65, 46.68], [2.27, 6.62, 45.96], [5.38, 6.61, 45.97], [7.67, 8.12, 45.73], [3.82, 10.95, 45.17], [5.73, 8.48, 45.05], [1.92, 8.49, 45.05], [7.66, 5.98, 44.88], [3.83, 8.78, 44.32], [1.37, 10.22, 43.99], [6.29, 10.19, 43.97], [1.41, 7.35, 43.34], [6.24, 7.3, 43.37], [3.82, 5.88, 43.01], [7.67, 8.78, 42.38], [5.75, 5.55, 42.31], [1.91, 5.55, 42.31], [3.83, 8.07, 42.23], [0.0, 10.97, 41.6], [2.41, 9.5, 41.27], [5.26, 9.55, 41.25], [2.41, 6.62, 40.58], [5.26, 6.68, 40.61], [0.0, 8.09, 40.25], [3.83, 10.95, 39.63], [5.75, 8.43, 39.55], [1.91, 8.43, 39.55], [7.67, 5.9, 39.48], [3.82, 8.76, 38.85], [1.41, 10.23, 38.52], [6.24, 10.18, 38.49], [1.41, 7.35, 37.83], [6.24, 7.3, 37.86], [3.82, 5.88, 37.5], [7.67, 8.78, 36.88], [5.75, 5.55, 36.8], [1.91, 5.55, 36.8], [3.83, 8.07, 36.72], [0.0, 10.97, 36.1], [2.41, 9.5, 35.77], [5.26, 9.55, 35.74], [2.41, 6.69, 35.12], [5.26, 6.71, 35.13], [7.67, 8.1, 34.7], [3.84, 10.92, 34.17], [5.77, 8.4, 34.05], [1.91, 8.39, 34.05], [7.68, 5.89, 33.88], [3.84, 8.72, 33.36], [1.63, 10.32, 33.22], [6.05, 10.32, 33.21], [1.44, 7.24, 32.3], [6.24, 7.25, 32.3], [3.84, 5.83, 31.86], [7.68, 8.64, 31.07], [5.76, 5.35, 31.4], [1.92, 5.35, 31.41], [3.84, 8.11, 31.29], [7.68, 10.97, 31.01], [2.13, 9.28, 30.57], [5.54, 9.28, 30.56]], "largest_force_eV_per_A": 0.043}, "run_times": ["structure search with the learned potential PET-MAD and D3 (248 atoms): 699 s on 16 vCPUs (AMD EPYC).", "r²SCAN+rVV10 potentials and edges of a bulk crystal in our DFT code (6 atoms): 5 s on 16 vCPUs (AMD EPYC).", "HSE06 band edges of a bulk crystal in our DFT code (6 atoms): 5 s on 16 vCPUs (AMD EPYC).", "r²SCAN+rVV10 potentials and edges of a bulk crystal in our DFT code (20 atoms): 10 s on 16 vCPUs (AMD EPYC).", "HSE06 band edges of a bulk crystal in our DFT code (20 atoms): 62 s on 60 vCPUs (AMD EPYC).", "r²SCAN+rVV10 relaxation of a slab in our DFT code, 2 runs (140 to 248 atoms): 508 to 4,616 s each on 16 vCPUs (AMD EPYC).", "r²SCAN+rVV10 single point of a slab in our DFT code, 2 runs (140 to 248 atoms): 201 to 2,170 s each on 16 vCPUs (AMD EPYC).", "r²SCAN+rVV10 relaxation of a slab in our DFT code (108 atoms): 21 s on 16 vCPUs (AMD EPYC).", "r²SCAN+rVV10 single point of a slab in our DFT code (108 atoms): 37 s on 16 vCPUs (AMD EPYC)."]}